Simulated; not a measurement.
{"material": "Fm-3m InTe(111) on Pnnm InS(100)", "family": "metals on semiconductors and insulators", "design": {"substrate": "InS", "film": "InTe", "fit": 1}, "method": "One abrupt interface between two stoichiometric slabs in vacuum, at 0 K, with the film strained to the substrate. Indices are on the axes of each space group's standard setting. Each crystal was relaxed beforehand in r²SCAN+rVV10 in VASP. The learned potential PET-MAD ranked its faces and endings, and with D3 chose the arrangement, and but for magnetic metals and some other magnets set the film's thinning and inner displacements and each slab's far face, which DFT holds as they are. r²SCAN+rVV10 in our DFT code (PAW, 480 eV, dipole correction) relaxed up to 6 Å on each side of the interface, and the same atoms of each slab alone, for up to three pairs of endings. The values are those of the pair with the highest work of separation less the cost of its two cuts, which is the potential's less what the bare slabs gain in DFT. Band edges are those of the unstrained bulk crystals in HSE06, plus any spin–orbit shift from r²SCAN in VASP, lined up by the atoms' potentials in each slab's middle, and followed to the interface along any field there.", "check_against_measurements": {"summary": "The barriers were compared with published measurements on 249 pairs, whatever face was measured and with a pair's two barriers related by its measured gap, and were 0.45 eV off for electrons and 0.53 for holes (root mean square), with the largest misses on wide gaps. Their differences between two substrates under one metal beat predicting none, though for electrons only narrowly without the gaps of over 5 eV, but those between two metals on one substrate didn't: they were 0.44 eV off against 0.38, though 70% of those measured at 0.2 eV or more had the right sign. The works were compared with those of 62 pairs, mostly from liquid drops on ceramics or glass and then raised by 28% (the median by which the solid metals' calculated surface energies exceed their liquids' measured surface tensions), and were 0.76 J/m² too high on average, most of all on nitrides, SiC and diamond, and their differences were worse than predicting none (1.04 against 0.54 J/m²). The dipole is unchecked. Where two metals' barriers were calculated to differ by 0.65 eV or more, the measured difference was typically a third of that, so a ranking of metals is the calculation's, and may not hold in real contacts. The 25 electron barriers that were calculated at 0.6 eV or less, with 1.5 eV or more for holes, were 0.5 eV too low on average. About a fifth of the library was added after this comparison: most of its magnets, ordered alloys and semimetals, every crystal of over 24 atoms, and those with Pr, Nd or a noble gas. Eleven electron barriers with those metals, seven of them Cr's, were then 0.77 eV off, or 0.43 without Cr on BN, which was 2.2 eV too low. Three more were stopped unfinished.", "properties": {"electron barrier": {"bar": "missed, with an error in a change of substrate of 0.63 eV, against a bar of 0.40 and 1.31 for predicting no change", "least_change_taken_as_resolved": "0.65 eV"}, "hole barrier": {"bar": "missed, with an error in a change of substrate of 0.80 eV, against a bar of 0.40 and 1.71 for predicting no change", "least_change_taken_as_resolved": "0.8 eV"}}, "failed": {"a barrier's change between two metals on one substrate": "an error of 0.44 eV, against a bar of 0.40 and 0.38 for predicting no change", "work of separation": "an error in a change of 1.04 J/m², against a bar of 0.45 and 0.54 for predicting no change"}}, "known_limit": "Against measurements of liquid metals on crystals with a gap, this method's works of separation did worse than predicting no change. They are those of ideal, clean faces, and can be many times the measured ones, above all on diamond, SiC and nitrides.", "warnings": ["Nothing tests how far the two crystals would react in time, or whether this interface could be grown. Other faces, endings or oxygen contents can give very different values."], "caution": "Some of these results are doubtful; see the notes after them.", "substrate": {"formula": "InS", "space_group": "Pnnm", "lattice_lengths_A": [4.488, 10.7, 3.954], "face": "(100)", "cells_in_the_ending": 1, "outer_planes_before_relaxing": "S, In at 1.6 Å, S at 2.2 Å, In at 2.7 Å (the cut goes through a plane of S₂, and leaves it partly filled, with S)", "on_the_relaxed_bare_face": "each element's outermost atom lies at a depth of 0.0 Å for S and 1.3 Å for In", "hse06_gap_eV": 1.89, "r2scan_rvv10_gap_without_spin_orbit_coupling_eV": 1.48, "spin_orbit_coupling_included": true, "bare_ionisation_energy_eV": 7.29, "bare_electron_affinity_eV": 5.4}, "film": {"formula": "InTe", "space_group": "Fm-3m", "lattice_lengths_A": [6.197, 6.197, 6.197], "face": "(111)", "cells_in_the_ending": 1, "outer_planes_before_relaxing": "In, Te at 1.8 Å", "on_the_relaxed_bare_face": "each element's outermost atom lies at a depth of 0.0 Å for In and 1.8 Å for Te", "note": "The lattice lengths are the unstrained crystal's, and the bare levels the strained film's.", "bare_work_function_eV": 4.18}, "fit": "5 cells of InTe(111) on 2 of InS(100), with [1-21] along [001], in 84.6 Å² and 120 atoms; the film is strained by +4.2% and −2.3% in the plane and −0.9% along its normal", "values": {"electron_barrier_eV": 0.1, "hole_barrier_eV": 1.79, "work_of_separation_J_per_m2": 0.48, "shortest_distance_across_A": 2.45, "interface_dipole_eV": -1.32}, "standard_errors": {"electron_barrier_eV": 0.2, "hole_barrier_eV": 0.2, "interface_dipole_eV": 0.2}, "definitions": {"electron_barrier_eV": "The substrate's conduction edge less the Fermi level.", "hole_barrier_eV": "The Fermi level less the substrate's valence edge.", "work_of_separation_J_per_m2": "The energy to part the interface into two relaxed slabs, with the film still strained.", "shortest_distance_across_A": "The shortest distance between an atom of the substrate and one of the film.", "interface_dipole_eV": "How far joining raises the film's levels against the substrate's, from where a common vacuum level puts them.", "standard_errors": "Rough allowances for tied endings, a field in a slab, charge in r²SCAN's bands or a semimetal's gap on the k-mesh. They aren't statistical, and leave out the method's own error."}, "search": ["the learned potential PET-MAD, with D3's dispersion, relaxed 32 placings of 2 pairs of endings, and has a work of separation of 0.47 J/m² for this one", "InS ends, before relaxing and in one cell of its face, in S, In at 1.6 Å, S at 2.2 Å, In at 2.7 Å (the cut goes through a plane of S₂, and leaves it partly filled, with S)", "InTe ends, before relaxing and in one cell of its face, in In, Te at 1.8 Å"], "other_endings": ["in the same DFT with InTe ending in Te, In at 1.8 Å, which ranks 0.35 J/m² behind: electron barrier −0.06 eV, hole barrier 1.94 eV, dipole −0.32 eV and work of separation 0.14 J/m², with a bare work function of 5.03 eV for InTe and Te–S nearest across (its joined cell's furthest atom, of S, moved 0.86 Å; less sure, for charge in r²SCAN's own bands and a negative barrier)"], "bonding": "shortest distance across 2.45 Å (In–S, the film's atom first); contacts within 1.17 times their covalent radii and 0.7 Å of both atoms' shortest: In–S 3.5 per nm² at 2.45–2.80 Å, In–In 2.4 per nm² at 2.96–3.13 Å", "structure": {"cell_A": [[-7.909, 0.0, 0.0], [-3.954, -10.7, 0.0], [0.0, 0.0, 51.2]], "symbols": "S In S In In S S In In S S In In S S In In S S In In S S In In S S In In S S In In S S In In S In S S In S In In S S In In S S In In S S In In S S In In S S In In S S In In S S In In S S In In S In S Te In Te In Te In Te In Te In Te In Te In Te In Te In Te In Te In Te In Te In Te In Te In Te In Te In Te In Te In Te In", "substrate_atoms": 80, "positions_from_the_learned_potential_A": [[-7.9, -4.1, 6.58], [-5.93, -3.78, 7.92], [-5.93, -1.51, 9.07], [-5.94, -5.99, 9.78], [-7.91, -1.35, 10.62], [-7.91, -7.3, 10.79], [-7.9, -3.78, 11.44], [-7.91, -9.55, 11.92], [-5.93, -4.06, 13.05], [-5.93, -9.06, 13.48], [-5.93, -1.64, 13.65], [-5.93, -6.62, 14.13], [-7.91, -1.28, 15.25], [-7.91, -6.99, 15.73], [-7.91, -3.71, 15.9], [-7.91, -9.42, 16.37], [-5.93, -4.07, 17.5], [-5.93, -9.06, 17.97], [-5.93, -1.64, 18.14], [-5.93, -6.62, 18.62], [-7.91, -1.28, 19.74], [-7.91, -6.99, 20.22], [-7.91, -3.71, 20.38], [-7.91, -9.42, 20.86], [-5.93, -4.07, 21.98], [-5.93, -9.06, 22.46], [-5.93, -1.64, 22.63], [-5.93, -6.62, 23.1], [-7.91, -1.28, 24.23], [-7.91, -6.98, 24.71], [-7.9, -3.65, 25.01], [-7.91, -9.42, 25.33], [-5.91, -4.2, 26.5], [-5.94, -9.18, 26.95], [-5.77, -2.22, 28.01], [-6.02, -6.72, 27.58], [-7.66, -1.59, 29.63], [-7.95, -7.0, 29.19], [-8.13, -9.56, 29.57], [-5.96, -9.77, 30.98], [-3.95, -4.1, 6.58], [-1.97, -3.78, 7.92], [-1.97, -1.51, 9.07], [-9.89, -5.99, 9.78], [-3.95, -1.35, 10.62], [-3.96, -7.3, 10.79], [-3.95, -3.78, 11.44], [-3.96, -9.55, 11.92], [-1.97, -4.06, 13.05], [-9.89, -9.06, 13.48], [-1.98, -1.64, 13.65], [-9.89, -6.62, 14.13], [-3.95, -1.28, 15.25], [-3.95, -6.99, 15.73], [-3.95, -3.71, 15.9], [-3.95, -9.42, 16.37], [-1.98, -4.07, 17.5], [-9.89, -9.06, 17.97], [-1.98, -1.64, 18.14], [-9.89, -6.62, 18.62], [-3.95, -1.28, 19.74], [-3.95, -6.99, 20.22], [-3.95, -3.71, 20.38], [-3.95, -9.42, 20.86], [-1.98, -4.07, 21.98], [-9.89, -9.06, 22.46], [-1.98, -1.64, 22.63], [-9.89, -6.62, 23.1], [-3.95, -1.28, 24.23], [-3.96, -6.98, 24.7], [-3.91, -3.65, 25.03], [-3.98, -9.42, 25.33], [-1.93, -4.09, 26.59], [-9.9, -9.12, 26.94], [-1.79, -2.06, 28.07], [-9.9, -6.66, 27.58], [-3.81, -1.67, 29.54], [-4.01, -6.81, 29.15], [-3.86, -9.38, 29.41], [-9.96, -8.93, 31.33], [-8.15, -2.69, 44.62], [-6.74, -0.55, 43.27], [-2.02, -0.52, 41.12], [-8.53, -2.67, 39.47], [-7.21, -0.53, 37.7], [-1.79, -0.55, 35.98], [-8.71, -2.68, 33.95], [-7.13, -0.44, 32.43], [-4.2, -4.83, 44.62], [-2.79, -2.69, 43.27], [-5.97, -2.66, 41.12], [-4.58, -4.81, 39.47], [-3.26, -2.67, 37.7], [-5.83, -2.79, 35.84], [-4.54, -4.88, 33.84], [-3.27, -2.71, 32.25], [-4.2, -9.11, 44.62], [-2.79, -6.97, 43.27], [-5.97, -6.94, 41.12], [-4.58, -9.09, 39.47], [-3.26, -6.95, 37.7], [-5.81, -6.87, 35.94], [-4.43, -9.1, 34.32], [-2.29, -6.16, 31.51], [-8.15, -6.97, 44.62], [-6.74, -4.83, 43.27], [-2.02, -4.8, 41.12], [-8.53, -6.95, 39.47], [-7.21, -4.81, 37.7], [-1.98, -4.76, 35.87], [-8.33, -6.84, 34.13], [-7.11, -4.48, 31.77], [-4.2, -0.55, 44.62], [-6.74, -9.11, 43.27], [-9.92, -9.08, 41.12], [-4.58, -0.53, 39.47], [-7.21, -9.09, 37.7], [-9.72, -9.04, 35.95], [-4.53, -0.62, 34.07], [-7.02, -9.06, 33.06]], "relaxed_positions_A": [[-7.9, -4.1, 6.58], [-5.93, -3.78, 7.92], [-5.93, -1.51, 9.07], [-5.94, -5.99, 9.78], [-7.91, -1.35, 10.62], [-7.91, -7.3, 10.79], [-7.9, -3.78, 11.44], [-7.91, -9.55, 11.92], [-5.93, -4.06, 13.05], [-5.93, -9.06, 13.48], [-5.93, -1.64, 13.65], [-5.93, -6.62, 14.13], [-7.91, -1.28, 15.25], [-7.91, -6.99, 15.73], [-7.91, -3.71, 15.9], [-7.91, -9.42, 16.37], [-5.93, -4.07, 17.5], [-5.93, -9.06, 17.97], [-5.93, -1.64, 18.14], [-5.93, -6.62, 18.62], [-7.91, -1.28, 19.74], [-7.91, -6.99, 20.22], [-7.91, -3.71, 20.38], [-7.91, -9.42, 20.86], [-5.93, -4.07, 21.98], [-5.93, -9.06, 22.46], [-5.93, -1.64, 22.63], [-5.93, -6.62, 23.1], [-7.91, -1.28, 24.23], [-7.91, -6.99, 24.68], [-7.9, -3.65, 24.99], [-7.91, -9.43, 25.35], [-5.91, -4.18, 26.52], [-5.94, -9.16, 26.95], [-5.78, -2.13, 27.89], [-5.99, -6.7, 27.61], [-7.6, -1.69, 29.7], [-7.93, -7.03, 29.19], [-8.15, -9.58, 29.62], [-5.95, -9.76, 30.98], [-3.95, -4.1, 6.58], [-1.97, -3.78, 7.92], [-1.97, -1.51, 9.07], [-9.89, -5.99, 9.78], [-3.95, -1.35, 10.62], [-3.96, -7.3, 10.79], [-3.95, -3.78, 11.44], [-3.96, -9.55, 11.92], [-1.97, -4.06, 13.05], [-9.89, -9.06, 13.48], [-1.98, -1.64, 13.65], [-9.89, -6.62, 14.13], [-3.95, -1.28, 15.25], [-3.95, -6.99, 15.73], [-3.95, -3.71, 15.9], [-3.95, -9.42, 16.37], [-1.98, -4.07, 17.5], [-9.89, -9.06, 17.97], [-1.98, -1.64, 18.14], [-9.89, -6.62, 18.62], [-3.95, -1.28, 19.74], [-3.95, -6.99, 20.22], [-3.95, -3.71, 20.38], [-3.95, -9.42, 20.86], [-1.98, -4.07, 21.98], [-9.89, -9.06, 22.46], [-1.98, -1.64, 22.63], [-9.89, -6.62, 23.1], [-3.95, -1.28, 24.23], [-3.96, -7.0, 24.69], [-3.9, -3.65, 25.02], [-3.97, -9.44, 25.36], [-1.93, -4.07, 26.6], [-9.89, -9.1, 26.92], [-1.75, -2.07, 28.08], [-9.9, -6.64, 27.62], [-3.83, -1.68, 29.51], [-3.99, -6.86, 29.17], [-3.85, -9.46, 29.42], [-9.95, -8.88, 31.34], [-8.15, -2.67, 44.62], [-6.74, -0.53, 43.27], [-2.01, -0.5, 41.12], [-8.53, -2.65, 39.47], [-7.21, -0.51, 37.7], [-1.78, -0.48, 35.97], [-8.72, -2.66, 33.93], [-7.16, -0.35, 32.5], [-4.2, -4.81, 44.62], [-2.78, -2.67, 43.27], [-5.97, -2.64, 41.12], [-4.57, -4.79, 39.47], [-3.26, -2.65, 37.7], [-5.87, -2.79, 35.81], [-4.63, -4.83, 33.73], [-3.32, -2.63, 32.27], [-4.2, -9.09, 44.62], [-2.78, -6.95, 43.27], [-5.97, -6.92, 41.12], [-4.57, -9.07, 39.47], [-3.26, -6.93, 37.7], [-5.81, -6.83, 35.98], [-4.45, -8.98, 34.34], [-2.22, -6.09, 31.57], [-8.15, -6.95, 44.62], [-6.74, -4.81, 43.27], [-2.01, -4.78, 41.12], [-8.53, -6.93, 39.47], [-7.21, -4.79, 37.7], [-1.99, -4.73, 35.87], [-8.37, -6.78, 34.14], [-7.21, -4.45, 31.81], [-4.2, -0.53, 44.62], [-6.74, -9.09, 43.27], [-9.92, -9.06, 41.12], [-4.57, -0.51, 39.47], [-7.21, -9.07, 37.7], [-9.72, -8.99, 35.94], [-4.53, -0.57, 34.11], [-7.04, -9.02, 33.05]], "largest_force_eV_per_A": 0.045}, "notes_on_the_results": {"warnings": ["InS's bare levels, and so the dipole, are those of its partly filled plane, and may be far from a real surface's. So may the line-up, where the crystals hardly bond.", "The Fermi level has reached r²SCAN's own conduction band, whose carriers hold it back, so the barriers are less sure. The edges are read just behind the relaxed atoms.", "The joined cell has rearranged, moving an atom of In in InTe by 1.6 Å, and another search could end elsewhere."]}, "run_times": ["structure search with the learned potential PET-MAD and D3 (120 atoms): 178 s on 16 vCPUs (AMD EPYC).", "r²SCAN+rVV10 potentials and edges of a bulk crystal in our DFT code (8 atoms): 10 s on 16 vCPUs (Intel Xeon).", "HSE06 band edges of a bulk crystal in our DFT code (8 atoms): 8 s on 16 vCPUs (AMD EPYC).", "r²SCAN+rVV10 relaxation of a slab in our DFT code, 5 runs (40 to 120 atoms): 34 to 257 s each on 16 vCPUs (AMD EPYC).", "r²SCAN+rVV10 single point of a slab in our DFT code, 5 runs (40 to 120 atoms): 48 to 371 s each on 16 vCPUs (AMD EPYC)."]}